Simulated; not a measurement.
{"material": "amorphous Al₆₉Sr₂₅Si₆ oxide", "family": "silicate, aluminate and oxynitride glasses", "design": {"Al": 69, "Mg": 0, "Sr": 25, "La": 0, "Y": 0, "Sc": 0, "Ta": 0, "Ti": 0, "nitrogen": 0}, "nominal_atomic_percent": {"Al": 28.69, "Sr": 10.39, "Si": 2.5, "O": 58.42}, "method": "One small cell of this glass, which a learned potential quenched from the melt. r²SCAN in the DFT code relaxed the atoms without spin, in a cell whose volume the potential had set, and HSE06 was run on the result. A gap lies between a cell's highest filled and lowest empty levels at Γ, so tail and defect states count. The formation energy is from the elements' crystals and O₂ and N₂ molecules, with no correction. The quench is many orders of magnitude faster than any real melt's, and the glass has no hydrogen or pores, so a deposited film may be denser or lighter. This composition may crystallise or unmix when it is really melted.", "check_against_measurements": "None of these values has been checked against measurements.", "atoms_in_the_cell": {"Al": 22, "O": 45, "Si": 2, "Sr": 8}, "shows_crystalline_order": false, "formation_energy_ev_per_atom": -3.2, "r2scan_gap_ev": 3.737, "hse06_gap_ev": 4.74, "relaxation": {"converged": true, "steps": 5, "energy_change_ev": -0.067, "largest_force_left_ev_per_angstrom": 0.054}, "structure_from_the_learned_potential": {"cubic_cell_side_angstrom": 10.182, "positions_angstrom": {"Al": [[3.803, 4.826, 1.742], [4.86, 4.418, 6.954], [2.82, 9.279, 4.928], [7.913, 5.968, 6.412], [10.001, 2.158, 7.679], [6.147, 7.131, 1.782], [8.116, 5.242, 3.421], [2.82, 7.164, 7.531], [4.382, 3.158, 9.917], [0.622, 1.601, 4.606], [0.22, 9.823, 9.433], [5.415, 0.237, 0.648], [9.448, 2.875, 1.933], [2.094, 7.463, 2.481], [3.632, 3.388, 4.452], [0.051, 6.556, 8.66], [1.294, 3.873, 9.799], [6.109, 3.006, 2.144], [4.176, 6.571, 4.214], [8.09, 1.486, 9.938], [5.587, 10.026, 3.328], [0.439, 5.755, 1.624]], "O": [[6.676, 0.528, 9.662], [8.766, 5.924, 7.938], [9.507, 4.641, 2.419], [7.032, 3.835, 3.386], [6.952, 9.679, 4.412], [2.856, 8.744, 6.625], [4.504, 9.272, 9.71], [9.783, 1.67, 3.169], [2.747, 7.688, 4.091], [6.006, 9.419, 6.868], [4.714, 3.013, 5.784], [3.396, 5.108, 4.724], [9.232, 0.279, 0.386], [2.967, 4.084, 0.201], [4.171, 3.347, 2.776], [7.547, 6.774, 2.814], [2.029, 2.642, 4.424], [9.851, 2.317, 5.919], [9.809, 8.218, 9.012], [1.224, 10.093, 4.683], [0.644, 2.834, 0.855], [5.024, 3.323, 8.351], [8.465, 2.455, 8.5], [0.346, 7.418, 2.225], [1.037, 3.344, 8.16], [4.702, 6.259, 2.487], [4.057, 0.035, 4.124], [6.598, 6.745, 0.163], [7.867, 2.699, 1.075], [2.623, 7.514, 9.252], [4.191, 1.518, 0.234], [2.917, 8.652, 1.548], [0.123, 0.464, 7.9], [5.899, 8.966, 1.889], [1.896, 10.012, 9.904], [0.404, 5.46, 10.041], [5.421, 7.555, 4.934], [8.771, 5.236, 5.072], [5.432, 4.055, 0.848], [5.879, 1.225, 2.251], [3.856, 5.804, 7.274], [2.191, 5.702, 2.071], [1.126, 6.625, 7.247], [7.816, 7.735, 6.114], [6.552, 4.926, 6.745]], "Si": [[6.491, 8.59, 5.589], [2.998, 8.809, 10.11]], "Sr": [[0.087, 8.76, 6.437], [4.418, 0.726, 7.735], [7.234, 4.614, 9.365], [7.355, 2.821, 5.562], [2.41, 1.343, 1.959], [7.136, 8.424, 8.828], [8.778, 9.133, 2.508], [1.058, 4.612, 5.869]]}}, "structure_relaxed_by_dft": {"cubic_cell_side_angstrom": 10.182, "positions_angstrom": {"Al": [[3.801, 4.814, 1.746], [4.871, 4.423, 6.958], [2.816, 9.263, 4.925], [7.921, 5.979, 6.414], [10.017, 2.151, 7.68], [6.14, 7.12, 1.775], [8.102, 5.25, 3.431], [2.834, 7.161, 7.54], [4.409, 3.173, 9.916], [0.63, 1.606, 4.614], [0.238, 9.817, 9.432], [5.419, 0.238, 0.639], [9.454, 2.882, 1.934], [2.094, 7.445, 2.472], [3.636, 3.394, 4.455], [0.057, 6.567, 8.655], [1.31, 3.885, 9.781], [6.11, 3.005, 2.162], [4.155, 6.568, 4.216], [8.112, 1.484, 9.95], [5.574, 10.011, 3.318], [0.437, 5.752, 1.615]], "O": [[6.699, 0.524, 9.675], [8.775, 5.932, 7.934], [9.485, 4.654, 2.411], [7.018, 3.839, 3.419], [6.945, 9.643, 4.392], [2.85, 8.741, 6.624], [4.507, 9.267, 9.715], [9.817, 1.679, 3.16], [2.716, 7.674, 4.091], [5.962, 9.456, 6.842], [4.724, 3.025, 5.782], [3.384, 5.106, 4.724], [9.267, 0.288, 0.393], [2.984, 4.092, 0.186], [4.161, 3.33, 2.776], [7.528, 6.783, 2.833], [2.036, 2.647, 4.457], [9.84, 2.311, 5.921], [9.81, 8.224, 9.003], [1.225, 10.098, 4.704], [0.646, 2.862, 0.844], [5.049, 3.319, 8.348], [8.494, 2.452, 8.516], [0.346, 7.423, 2.198], [1.067, 3.338, 8.144], [4.695, 6.256, 2.488], [4.046, 0.014, 4.111], [6.624, 6.753, 0.166], [7.873, 2.691, 1.089], [2.627, 7.499, 9.262], [4.197, 1.53, 0.226], [2.93, 8.63, 1.551], [0.15, 0.458, 7.897], [5.89, 8.954, 1.884], [1.913, 10.001, 9.902], [0.418, 5.466, 10.032], [5.387, 7.555, 4.947], [8.784, 5.259, 5.071], [5.449, 4.061, 0.862], [5.875, 1.221, 2.255], [3.869, 5.803, 7.288], [2.18, 5.681, 2.075], [1.137, 6.627, 7.246], [7.777, 7.745, 6.134], [6.563, 4.934, 6.741]], "Si": [[6.457, 8.594, 5.589], [3.005, 8.796, 10.117]], "Sr": [[0.088, 8.756, 6.444], [4.344, 0.732, 7.751], [7.252, 4.625, 9.371], [7.335, 2.808, 5.614], [2.39, 1.377, 1.926], [7.104, 8.411, 8.793], [8.728, 9.112, 2.457], [1.057, 4.629, 5.851]]}}, "run_times": ["a learned potential's quench at 7 K/ps in LAMMPS, 4 melts to a run, 4 runs (397 to 399 atoms): 2,325 to 3,598 s each on 4 vCPUs (AMD EPYC, Intel Xeon).", "a learned potential's quench of 6 small cells in LAMMPS (77 atoms): 228 s on 4 vCPUs (AMD EPYC).", "r²SCAN relaxation, 6 runs (77 to 82 atoms): 25 to 103 s each on 16 vCPUs (AMD EPYC, Intel Xeon).", "r²SCAN single point, 6 runs (77 to 82 atoms): 7 to 16 s each on 16 vCPUs (AMD EPYC, Intel Xeon).", "HSE06 single point, 6 runs (77 to 82 atoms): 13 to 70 s each on 16 vCPUs (AMD EPYC, Intel Xeon)."]}